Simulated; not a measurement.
{"title": "The binding of H–O pairs in CuAl₂", "host": {"structure": "the θ phase", "space_group": "I4/mcm (140)", "sites_in_the_supercell": 96, "its_shortest_side_Å": 12.0}, "method": "Plane-wave PAW DFT in VASP 6.6.1, at 0 K and with no zero-point energy, in one periodic supercell of the ideal crystal. The learned potential PET-MAD proposed starts, and r²SCAN relaxed them. PBEsol and RPBE are single points on those structures, scaled to each one's own volume, and might themselves prefer others. All three share r²SCAN's corrections for a denser k-mesh and for elastic images. Relaxations were at a fixed lattice, at 420 eV on a 2×2×2 shifted mesh. The pairs' began shaken, and any symmetry that they nearly ended with was then made exact. The guests' values are from final single points at 500 eV, on a 4×4×4 shifted mesh, with Gaussian smearing of 0.2 eV extrapolated to none. The denser mesh is 6×6×6 shifted, with r²SCAN's density held, so VASP warns of its stress and forces, which aren't used. The ratios of the host's axes are r²SCAN's in our DFT code, another code. The potential relaxed 34 placings of the pair, and r²SCAN 3 of those: the nearest few, and the potential's lowest. So a lower form, or a bound one further apart, can have been missed. Sites are compared without the correction for images, in the limit where the host is rich in Al, and another composition can favour another site. No run with a guest had spin.", "definitions": "A binding energy is the total energy of the two lone guests' cells, less that of the pair's cell and the perfect one, so it's positive where they attract. It's corrected for each cell's elastic energy with its periodic images, by point dipoles in an anisotropic continuum, from r²SCAN's stresses and stiffness in all three methods. Each guest is on the site that r²SCAN found lowest for it alone, of those listed as tried, and may shift in a pair. Only the lowest place of each sort is given, and another, such as a second kind of void, can lie within 0.03 eV. The host lacks only the atoms that the guests replace. No further vacancy, antisite or third guest takes part, and nothing precipitates, though any of those may lie far lower. Spins are collinear, with no spin–orbit coupling. A relaxation volume is that by which the free crystal would swell, and a moment is that in the atom's own sphere. A guest's neighbours are the host's atoms up to 0.35 Å beyond its nearest. A lone guest's offset of under 0.1 Å from its site may only be left from a shaken start.", "lab_check": "Pairs in compounds haven't been checked against measurements.", "known_errors": "The cell's size is probably the largest error. Going from 108 to 256 atoms moved r²SCAN's binding energy of the closest pair by 0.004 eV (2%) for Al–Al in Cu and 0.005 (10%) for Cu–Cu in Al, but by 0.08 (48%) for Ti–O in Al, whose greatest fell by 0.06 (60%). So one of under about 0.1 eV may be the cell's, even where the methods agree. Relaxing at the coarser settings can leave 0.02 eV, which is 20% of a weak binding of 0.1 eV. In five cases, denser meshes moved r²SCAN's by up to 0.024 eV (at most 14% of a case's largest), and the other two methods', with the shared correction, by up to 0.04 (at most 42%). In two, a higher cutoff with harder datasets moved them by up to 0.008 eV (5%). Those tests moved a lone guest's relaxation volume by up to 1.3 Å³ (20%). A harder search with the same potential, from another seed, found no lower pair in 6 of 6 cases. All these tests were in Al or Cu, but for one of the self-consistent mesh in Mo. Halving the smearing moves a binding energy by 0.005 eV on average (5% of a weak one), and by up to 0.025. No second code has repeated these values.", "host's_volume_per_atom_Å³": {"r²SCAN": 14.35, "PBEsol": 14.46, "RPBE": 15.27}, "lone_guests_in_r²SCAN": {"H": {"site": "between the sites", "other_sites_tried_eV_above_it": {"off-centre in a vacancy of Al": 1.05, "off-centre in a vacancy of Cu": 0.72}, "neighbours_Å": "2 Al at 1.63", "Bader_charge": -0.9, "relaxation_volume_Å³": 6.0, "principal_elastic_dipoles_eV": [1.2, 2.6, 8.7]}, "O": {"site": "between the sites", "other_sites_tried_eV_above_it": {"off-centre in a vacancy of Al": 1.06, "between the sites, 2.9 Å from a vacancy of Cu": 0.55}, "neighbours_Å": "4 Al at 1.92", "Bader_charge": -1.82, "relaxation_volume_Å³": 5.4, "principal_elastic_dipoles_eV": [0.9, 5.5, 5.5]}}, "pairs": [{"distance_Å": 1.04, "binding_energy_eV": {"r²SCAN": -1.765, "PBEsol": -1.55, "RPBE": -1.464}, "of_which_the_corrections_eV": {"for_images": 0.029, "to_the_densest_mesh": 0.013}, "r²SCAN": {"shared_neighbours": 2, "change_in_relaxation_volume_Å³": 5.3, "host's_largest_move_Å": 0.81, "H": {"neighbours_Å": "1 Al at 1.97, 2 Al at 2.24", "Bader_charge": 0.38}, "O": {"neighbours_Å": "2 Al at 1.91, 1 Al at 2.03", "Bader_charge": -1.64}}}, {"distance_Å": 2.9, "binding_energy_eV": {"r²SCAN": 0.114, "PBEsol": 0.085, "RPBE": 0.051}, "of_which_the_corrections_eV": {"for_images": -0.007, "to_the_densest_mesh": 0.01}, "r²SCAN": {"shared_neighbours": 0, "change_in_relaxation_volume_Å³": -1.5, "host's_largest_move_Å": 0.3, "H": {"neighbours_Å": "2 Al at 1.70", "Bader_charge": -0.93}, "O": {"neighbours_Å": "4 Al at 1.93", "Bader_charge": -1.81}}}, {"distance_Å": 4.39, "binding_energy_eV": {"r²SCAN": 0.023, "PBEsol": 0.039, "RPBE": 0.029}, "of_which_the_corrections_eV": {"for_images": -0.002, "to_the_densest_mesh": 0.002}, "r²SCAN": {"shared_neighbours": 0, "change_in_relaxation_volume_Å³": 0.2, "host's_largest_move_Å": 0.3, "H": {"neighbours_Å": "2 Al at 1.64", "Bader_charge": -0.9}, "O": {"neighbours_Å": "1 Al at 1.91, 3 Al at 1.92", "Bader_charge": -1.83}}}], "greatest_binding_energy_of_these_eV": {"r²SCAN": 0.114, "PBEsol": 0.085, "RPBE": 0.051}, "the_methods'_agreement": {"the_closest_form": "repels in r²SCAN, PBEsol and RPBE", "each_method's_lowest_form": "attracts in r²SCAN, PBEsol and RPBE", "methods_that_prefer_another_form_than_r²SCAN's_by_over_0.02_eV": "none"}, "pairing_constant": {"about": "The number of pairs over the product of the lone guests' numbers, all three counted per host atom, in a dilute solution at equilibrium. It's summed over the listed forms that bind, each by its number of orientations, and has no vibrational or magnetic entropy, so it's good only to an order of magnitude at best. It's less sure where a lone guest rattles on its site, as F does in Cu, whose 24 orientations could as well count as one. The guests may not move fast enough to reach it.", "log10_at_100_°C": {"r²SCAN": 2.4, "PBEsol": 2.1, "RPBE": 1.8}, "log10_at_400_°C": {"r²SCAN": 1.8, "PBEsol": 1.7, "RPBE": 1.5}}, "atoms_near_r²SCAN's_lowest_pair_Å": "H 0.00 0.00 0.00; O 0.00 0.00 2.90; Al 1.09 1.09 -0.71; Al -1.09 -1.09 -0.71; Al 1.15 -1.15 1.86; Al -1.15 1.15 1.86; Al 1.09 1.09 4.06; Al -1.09 -1.09 4.06; Al 2.08 -2.08 -0.66; Al -2.08 2.08 -0.66; Cu 2.98 0.00 0.56; Cu 0.00 -2.98 0.56; Cu 0.00 2.98 0.56; Cu -2.98 0.00 0.56; Cu 3.09 0.00 2.95; Cu 0.00 -3.09 2.95; Cu 0.00 3.09 2.95; Cu -3.09 0.00 2.95; Al 2.13 2.13 1.70; Al -2.13 -2.13 1.70; Al 2.14 -2.14 4.20; Al -2.14 2.14 4.20; Al 0.96 -0.96 -3.06; Al -0.96 0.96 -3.06", "run_times": ["a reference's energy against its size, by r²SCAN in VASP, 3 runs (4 to 6 atoms): 88 to 1,612 s each on 32 vCPUs (AMD EPYC).", "a reference's energy against its size, by PBEsol in VASP (6 atoms): 805 s on 32 vCPUs (AMD EPYC).", "a reference's energy against its size, by RPBE in VASP (6 atoms): 822 s on 32 vCPUs (AMD EPYC).", "a relaxation by r²SCAN at the quick settings, in VASP, 23 runs (96 to 98 atoms): 474 to 8,169 s each on 32 vCPUs (AMD EPYC, Intel Xeon).", "the strained host, for its stiffness, by r²SCAN in VASP, 6 runs (6 atoms): 891 to 1,284 s each on 32 vCPUs (AMD EPYC).", "tests of the perfect cell for a distortion and a moment, by r²SCAN in VASP (96 atoms): 3,405 s on 32 vCPUs (Intel Xeon).", "a single point by r²SCAN at the final settings, and on a denser mesh with its density held, in VASP, 13 runs (96 to 98 atoms): 1,790 to 15,846 s each on 32 vCPUs (AMD EPYC, Intel Xeon).", "a search with the learned potential PET-MAD, 13 runs: 44 to 213 s each on 8 vCPUs (AMD EPYC, Intel Xeon).", "a single point by PBEsol at the final settings, in VASP, 6 runs (96 to 98 atoms): 481 to 1,263 s each on 32 vCPUs (AMD EPYC, Intel Xeon).", "a single point by RPBE at the final settings, in VASP, 6 runs (96 to 98 atoms): 646 to 2,073 s each on 32 vCPUs (AMD EPYC, Intel Xeon)."]}